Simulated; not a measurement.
{"film": "amorphous In–Ga–Zn oxide (In:Ga:Zn = 1:1:4)", "defect": "an oxygen vacancy", "series": "Oxygen vacancies in amorphous In–Ga–Zn oxide (In:Ga:Zn = 1:1:4), from site to site", "method": "Plane-wave PAW DFT in our DFT code, at the one k-point (¼, ¼, ¼) and at the film's own fixed lattice. r²SCAN found the structures, with the middle of a smooth cutoff at 330 eV in the searches and then at 540 eV. HSE06, DD-PBE0 and HISS are single points at those structures, at 510 eV. DD-PBE0 has 1/ε∞ = 0.272 of exact exchange, by the film's calculated ε∞, and HISS is a double range-separated hybrid. An even number of electrons was relaxed without spin, and then tested for a lower magnetic state in r²SCAN, but in the hybrids only at saddles with a narrow gap. \"HSE06, relaxed\" is no single point, but has each structure converged again in HSE06. At each charge DFT relaxed starting structures about the site, and for a full shell that stayed there a learned potential proposed more. The lowest form at the site was taken, which needn't be the lowest in the cell. Where hops were searched, it then settled, step by step, into any lower minimum that it reaches with its electrons kept, either over less than 0.2 eV or, if that minimum is no hop away, by a way no higher than its lowest hop. Values are for the settled form unless they say otherwise. A vacancy lies at that O site of the perfect film which is left over when all O are matched to those by the least movement, so it can move while trapped electrons stay on some of the same metals. An ionised one often settles at another site, and its main level then includes that move. Annealing, which wasn't done, would let an ionised one find lower sites and the glass close up further about it, and so raise its levels. A hop moves an O or H by over 1.5 Å to another site, or changes what an H is bonded to. It keeps any trapped electrons at every minimum and saddle on its way, and in r²SCAN has a barrier back of at least 0.15 eV. Its barrier is r²SCAN's highest saddle over the start, with no zero-point energy or correction for images. Where it has several, those within 0.1 eV of that one were tested too, and some lower ones, as where its prefactor is large. Its rate adds the waiting time over any of them that lengthens the wait by a quarter or more in some method. An untested one may still be the slowest. A rate is along that one way, and counts no time in any minimum but the start. A hop's end may fall further. A single hop may be undone, so these aren't the activation energies of diffusion. Climbing-image nudged elastic bands (NEBs) ran towards the likeliest neighbouring minima. A saddle was sought at each hump, and any that converged was relaxed down both sides, until saddles, or NEBs with no hump, joined the two ends, or a few rounds had run. The lowest hops found are given, with each sort of end in turn. Rates are from harmonic transition-state theory with quantum modes and no thermal expansion, times Skodje and Truhlar's tunnelling factor for a parabolic barrier. A prefactor is one saddle's rate divided by exp(−barrier/kT), so it includes the zero-point energy, which the barrier leaves out. Every method's rate has r²SCAN's prefactor, in which any other mode within 15 cm⁻¹ of zero counts as 15. The modes are the whole cell's, at the lower cutoff. Structures and charges are r²SCAN's. In, Ga and Zn count as bonded to O within 2.65, 2.35 and 2.5 Å, and to H within 2.45, 2.2 and 2.25. A bond to O is broken or made if it passes that by 0.15 Å on both sides. Coordinates are in Å from the O, the vacant site, the H or the middle of two H.", "film's_making": "The film is modelled by 6 cubic, periodic and stoichiometric cells of 156 atoms, with no surface and no hydrogen of their own. A learned potential cooled each from a melt, at 10 K/ps from 1,900 to 700 K, at no pressure. 2 more of this film's cells were dropped for beginning to crystallise. r²SCAN relaxed the cells to zero pressure, though a cube keeps a shear stress of about 1 GPa, and aged them: it put a vacancy (neutral, and +2) or a proton at each O, or a hydride beside each metal atom, relaxed, undid that and relaxed again, and kept any form that was over 0.04 eV lower with no O–O or metal–metal bond. A wider search can still find lower ones. A sputtered or ALD film isn't made so, and its structure may differ.", "known_errors": "At 34 sites r²SCAN's search was repeated with twice the effort and another seed. Of their 50 lowest barriers, 37 stayed within 0.05 eV. The rest moved by a median of 24%, and three several-fold, mostly as the defect began in another form. At the full cutoff and with opposite finite differences, 12 hops' r²SCAN prefactors moved by 0.08 of a decade (root mean square; 20%), but the harmonic approximation itself wasn't tested. Converged again in cells eight times as large, in r²SCAN at the lower cutoff, 61 barriers moved by 0.10 eV (root mean square; 12% of their mean), and most where the defect rearranges the film widely. Nine more had saddles whose filled level lay over r²SCAN's conduction edge or within 0.3 eV of it, and at least four of those ionised. Even with their electrons kept at the defect, the nine fell by 25% on average (17% in HSE06 at those structures), and two by over 75%. At the same structures, 31 r²SCAN barriers differed in VASP by 0.05 eV (root mean square; 6%). Against the RPA at the same structures, 36 barriers of defects with H were on average 12% lower in r²SCAN, and 7 to 8% in HSE06 and DD-PBE0, while HISS's scattered by 12%. For 24 of bare vacancies, the root mean square difference was 5% in HSE06 and DD-PBE0, 10% in r²SCAN and 14% in HISS. ", "lab_check": "We found no measured barrier or rate that is known to be this defect's, so these values are unchecked. Models of films' anneals and transistors' drift that were built on like calculations have missed their tests against measurements.", "cell": {"atoms": "In12 Ga12 Zn48 O84", "side_Å": 12.55, "film's_density_g/cm³": 5.7}, "site": "cell 5, site 98 (InZn3), an O that was chosen at random, apart from its cell's others", "charges": [{"charge": "+2", "start": {"vacant_O_site_in_the_perfect_film": {"its_metals_(and_how_many_O_each_has)": "Zn at 1.87 Å (4 O), Zn at 1.92 Å (4 O), Zn at 1.93 Å (4 O), In at 2.24 Å (6 O)", "Bader_charge_e": -1.29, "electron's_potential_energy_over_the_mean_at_O_eV": -0.01}}, "search": "11 relaxations at neighbouring places, 24 NEBs and 31 saddles", "hops": [{"hop": "the vacancy moves", "saddles_on_the_way": 1, "film's_change": {"furthest_move": "O by 1.50 Å", "move_over_0.5_Å": "4 O and 1 In", "bonds_broken": "2 In–O and 1 Zn–O", "bonds_made": "1 In–O and 3 Zn–O"}, "saddle": {"its_unstable_mode_moves_most": "O", "moving_O's_metals": "Zn at 1.82 Å (3 O), Ga at 1.85 Å (4 O)", "atoms_within_3.5_Å_of_the_moving_O_xyz": "O 0.00 0.00 0.00; Zn -0.80 0.36 -1.60; Ga 0.57 1.00 1.45; Zn -2.28 -0.31 1.03; O -1.05 0.73 2.40; O 0.78 -0.30 -2.72; O 1.33 -2.11 1.46; In 2.46 0.39 -1.71; O 0.82 2.79 0.93; In -0.32 -2.98 0.56; O 2.11 0.57 2.39; O -3.12 -0.45 -0.76; O 0.99 -2.94 -1.19; O -1.76 -2.15 1.89; Ga 2.38 -2.48 -0.03", "imaginary_wavenumber_cm⁻¹": 143}, "end": {"metals_about_the_emptied_site": "InGaZn"}, "end_over_the_start_eV": {"r²SCAN": -0.02, "HSE06": -0.03, "DD-PBE0": -0.02, "HISS": 0.06, "HSE06, relaxed": -0.02}, "barrier_eV": {"r²SCAN": 0.47, "HSE06": 0.52, "DD-PBE0": 0.53, "HISS": 0.63, "HSE06, relaxed": 0.52}, "barrier's_range_across_methods": {"eV": 0.15, "percent_of_their_mean": 29}, "repeats": [{"method": "Exact exchange with RPA correlation in our DFT code, on r²SCAN's orbitals, with a screening cutoff of 200 eV and at the same k-point and structures. The program warns of so coarse a mesh, but in one InGaZnO₄ cell a 2×2×2 one moved a level and two barriers by under 0.01 eV (about 1% of a barrier).", "barrier_eV": 0.51}], "zero-point_change_eV": -0.04, "rates": {"100 °C": {"prefactor_THz": 8.6, "log10_of_the_rate_per_second": {"r²SCAN": 6.5, "HSE06": 6.0, "DD-PBE0": 5.8, "HISS": 4.5, "HSE06, relaxed": 5.8}, "range_in_decades": 2.1}, "250 °C": {"prefactor_THz": 7.5, "log10_of_the_rate_per_second": {"r²SCAN": 8.3, "HSE06": 7.9, "DD-PBE0": 7.8, "HISS": 6.8, "HSE06, relaxed": 7.8}, "range_in_decades": 1.5}, "400 °C": {"prefactor_THz": 7.1, "log10_of_the_rate_per_second": {"r²SCAN": 9.3, "HSE06": 9.0, "DD-PBE0": 8.9, "HISS": 8.2, "HSE06, relaxed": 8.9}, "range_in_decades": 1.1}}}, {"hop": "the vacancy moves", "saddles_on_the_way": 2, "film's_change": {"furthest_move": "O by 1.62 Å", "move_over_0.5_Å": "4 O, 2 Zn and 1 Ga", "bonds_broken": "1 Ga–O and 4 Zn–O", "bonds_made": "1 Ga–O and 6 Zn–O"}, "saddle": {"its_unstable_mode_moves_most": "O", "moving_O's_metals": "In at 2.05 Å (5 O), In at 2.06 Å (5 O)", "atoms_within_3.5_Å_of_the_moving_O_xyz": "O 0.00 0.00 0.00; In 0.03 -0.09 -2.05; In -0.96 -0.75 1.66; Ga 1.97 -0.02 1.72; Zn -1.07 2.43 -0.41; O 0.32 2.02 -1.75; O 0.45 0.34 2.72; O -2.42 -1.58 0.43; Zn -3.04 0.00 -0.45; O -2.18 -0.05 -2.21; O 0.14 3.00 0.88; O 2.39 -1.74 1.22; O 2.81 1.32 0.82; In 1.84 2.72 -0.40", "imaginary_wavenumber_cm⁻¹": 140}, "end": {"metals_about_the_emptied_site": "In2Ga"}, "end_over_the_start_eV": {"r²SCAN": -0.17, "HSE06": -0.2, "DD-PBE0": -0.19, "HISS": -0.11, "HSE06, relaxed": -0.19}, "barrier_eV": {"r²SCAN": 0.56, "HSE06": 0.59, "DD-PBE0": 0.61, "HISS": 0.76, "HSE06, relaxed": 0.59}, "barrier's_range_across_methods": {"eV": 0.2, "percent_of_their_mean": 33}, "zero-point_change_eV": -0.06, "rates": {"100 °C": {"prefactor_THz": 54.0, "log10_of_the_rate_per_second": {"r²SCAN": 6.2, "HSE06": 5.8, "DD-PBE0": 5.4, "HISS": 3.4, "HSE06, relaxed": 5.8}, "range_in_decades": 2.7}, "250 °C": {"prefactor_THz": 42.0, "log10_of_the_rate_per_second": {"r²SCAN": 8.2, "HSE06": 7.9, "DD-PBE0": 7.7, "HISS": 6.3, "HSE06, relaxed": 8.0}, "range_in_decades": 2.0}, "400 °C": {"prefactor_THz": 38.0, "log10_of_the_rate_per_second": {"r²SCAN": 9.4, "HSE06": 9.2, "DD-PBE0": 9.0, "HISS": 7.9, "HSE06, relaxed": 9.2}, "range_in_decades": 1.5}}}, {"hop": "the vacancy moves", "saddles_on_the_way": 5, "film's_change": {"furthest_move": "O by 2.81 Å", "move_over_0.5_Å": "4 O, 1 Ga and 2 Zn", "bonds_broken": "1 Ga–O and 5 Zn–O", "bonds_made": "1 Ga–O and 9 Zn–O"}, "saddle": {"its_unstable_mode_moves_most": "O", "moving_O's_metals": "Zn at 1.82 Å (3 O), Zn at 1.93 Å (4 O), In at 2.19 Å (5 O)", "atoms_within_3.5_Å_of_the_moving_O_xyz": "O 0.00 0.00 0.00; Zn 0.06 1.65 0.75; Zn -0.43 -0.38 -1.85; In 1.79 -1.24 -0.19; O 0.39 -2.13 -1.51; O 2.54 -0.14 1.34; Zn -0.79 -2.04 1.91; O -1.75 0.91 -2.49; O -1.53 2.34 1.62; Zn 1.64 0.85 2.73; Zn 1.51 2.25 -2.07; O -1.64 -2.99 0.54; O 1.32 2.67 1.78", "imaginary_wavenumber_cm⁻¹": 85}, "end": {"metals_about_the_emptied_site": "InGaZn"}, "end_over_the_start_eV": {"r²SCAN": -0.96, "HSE06": -1.03, "DD-PBE0": -1.06, "HISS": -1.16, "HSE06, relaxed": -1.03}, "barrier_eV": {"r²SCAN": 0.79, "HSE06": 0.79, "DD-PBE0": 0.78, "HISS": 0.78, "HSE06, relaxed": 0.8}, "barrier's_range_across_methods": {"eV": 0.01, "percent_of_their_mean": 2}, "zero-point_change_eV": 0.01, "rates": {"100 °C": {"prefactor_THz": 0.7, "log10_of_the_rate_per_second": {"r²SCAN": 1.2, "HSE06": 1.2, "DD-PBE0": 1.3, "HISS": 1.3, "HSE06, relaxed": 1.1}, "range_in_decades": 0.2}, "250 °C": {"prefactor_THz": 0.76, "log10_of_the_rate_per_second": {"r²SCAN": 4.3, "HSE06": 4.3, "DD-PBE0": 4.4, "HISS": 4.3, "HSE06, relaxed": 4.2}, "range_in_decades": 0.1}, "400 °C": {"prefactor_THz": 0.8, "log10_of_the_rate_per_second": {"r²SCAN": 6.0, "HSE06": 6.0, "DD-PBE0": 6.1, "HISS": 6.0, "HSE06, relaxed": 5.9}, "range_in_decades": 0.1}}}]}, {"charge": "0", "start": {"vacant_O_site_in_the_perfect_film": {"its_metals_(and_how_many_O_each_has)": "Zn at 1.87 Å (4 O), Zn at 1.92 Å (4 O), Zn at 1.93 Å (4 O), In at 2.24 Å (6 O)", "Bader_charge_e": -1.29, "electron's_potential_energy_over_the_mean_at_O_eV": -0.01}, "trapped_electrons": {"of_the_highest_filled_level": "Zn with 3 O has 14% (and gains 0.46 e), Zn with 3 O has 12% (and gains 0.42 e), Zn with 3 O has 12% (and gains 0.33 e)", "closest_of_those_metals": "Zn–Zn at 2.51 Å, against 3.09 in the perfect film"}}, "search": "12 relaxations at neighbouring places, 14 NEBs and 16 saddles", "ionising": "It can give electrons to the conduction band. In r²SCAN the lowest such way found has its top 1.04 eV over the start. That is only an upper bound, and has no rate, since the band lies well over its true edge at this k-point. That way is lower than any hop that was found at this charge, so in r²SCAN it would probably ionise first.", "hops": [{"hop": "the vacancy moves", "saddles_on_the_way": 2, "at_the_highest": "a rearrangement on the way", "film's_change": {"furthest_move": "O by 3.44 Å", "move_over_0.5_Å": "1 O", "bonds_broken": "2 In–O and 1 Zn–O", "bonds_made": "1 In–O and 2 Zn–O"}, "saddle": {"its_unstable_mode_moves_most": "O", "moving_O's_metals": "Zn at 1.84 Å (3 O), In at 2.15 Å (5 O), In at 2.57 Å (7 O)", "atoms_within_3.5_Å_of_the_moving_O_xyz": "O 0.00 0.00 0.00; Zn 1.72 -0.65 0.13; In -1.68 1.00 0.88; In -0.58 0.86 -2.35; O -1.57 2.12 -0.85; In -0.49 -0.89 2.68; O -0.04 -1.25 -2.76; O 2.87 0.47 1.42; O -0.62 2.34 2.37; O -3.30 -0.65 0.39; Zn 1.51 2.01 2.29; O 2.15 -2.44 1.04", "imaginary_wavenumber_cm⁻¹": 249}, "end": {"trapped_electrons": {"in_a_bond_whose_level_is_mixed_with_r²SCAN's_highest_valence_state,_or_lies_under_it": "In with 4 O (and gains 0.38 e), In with 3 O (and gains 0.62 e)", "closest_of_those_metals": "In–In at 2.83 Å, against 3.27 in the perfect film"}, "metals_about_the_emptied_site": "In2Zn2"}, "end_over_the_start_eV": {"r²SCAN": 0.13, "HSE06": 0.05, "DD-PBE0": 0.03, "HISS": -0.07, "HSE06, relaxed": 0.05}, "barrier_eV": {"r²SCAN": 1.92, "HSE06": 2.15, "DD-PBE0": 2.21, "HISS": 2.41, "HSE06, relaxed": 2.12}, "barrier's_range_across_methods": {"eV": 0.48, "percent_of_their_mean": 22}, "zero-point_change_eV": -0.05, "rates": {"100 °C": {"prefactor_THz": 1000.0, "log10_of_the_rate_per_second": {"r²SCAN": -11.0, "HSE06": -14.0, "DD-PBE0": -14.9, "HISS": -17.5, "HSE06, relaxed": -13.6}, "range_in_decades": 6.5}, "250 °C": {"prefactor_THz": 900.0, "log10_of_the_rate_per_second": {"r²SCAN": -3.6, "HSE06": -5.7, "DD-PBE0": -6.3, "HISS": -8.2, "HSE06, relaxed": -5.5}, "range_in_decades": 4.7}, "400 °C": {"prefactor_THz": 850.0, "log10_of_the_rate_per_second": {"r²SCAN": 0.5, "HSE06": -1.1, "DD-PBE0": -1.6, "HISS": -3.1, "HSE06, relaxed": -0.9}, "range_in_decades": 3.6}}, "notes": ["At the saddle, in r²SCAN, HSE06, DD-PBE0, HISS and relaxed HSE06, two electrons are unpaired, though the structure was found without spin.", "At the saddle, the program warns of unconfirmed_state in HSE06, DD-PBE0 and HISS."]}]}], "note_on_the_runs": "A run of rough relaxations has up to four, with the time of all and the steps of the longest.", "run_times": ["rough r²SCAN relaxations of a search, in our DFT code, 6 runs (155 atoms): 251 to 343 s each on 8 vCPUs (AMD EPYC).", "rough r²SCAN bands, with their saddles and descents, in our DFT code, 38 runs (155 atoms): 134 to 1,664 s each on 8 vCPUs (AMD EPYC, Intel Xeon).", "r²SCAN saddle search and single point, in our DFT code, 5 runs (155 atoms): 252 to 564 s each on 8 vCPUs (AMD EPYC, Intel Xeon).", "single points in HSE06, DD-PBE0, HISS, with the search for lower states, in our DFT code, 5 runs (155 atoms): 42 to 204 s each on one H200.", "HSE06 saddle search and single point, in our DFT code, 2 runs (155 atoms): 28 to 94 s each on one H200.", "r²SCAN relaxation and single point, in our DFT code, 4 runs (155 atoms): 171 to 263 s each on 8 vCPUs (AMD EPYC).", "HSE06 relaxation and single point, in our DFT code, 3 runs (155 atoms): 23 to 26 s each on one H200.", "the whole cell's rough r²SCAN force constants, by finite differences, in our DFT code, 4 runs (155 atoms): 145 to 173 s each on one H200.", "single points in HSE06, DD-PBE0, HISS, with the search for lower states, in our DFT code, 3 runs (155 atoms): 39 to 53 s each on one H100.", "HSE06 saddle search and single point, in our DFT code, 2 runs (155 atoms): 25 to 28 s each on one H100.", "the whole cell's rough r²SCAN force constants, by finite differences, in our DFT code, 2 runs (155 atoms): 154 to 185 s each on one H100.", "HSE06 relaxation and single point, in our DFT code (155 atoms): 23 s on one H100.", "single point with r²SCAN, then the RPA, in our DFT code, 2 runs (155 atoms): 81 to 86 s each on one H200."]}